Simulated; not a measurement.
{"series": "Diffusion of the Ni interstitial along grain boundaries of NiAl (CsCl type)", "what_changes": "the boundary", "about": "These values are gathered from the members' own records, and the series may have further members that aren't given here. A pair of members is compared in the methods that have both. The methods disagree on it if two put it in opposite orders, each by more than any stated margin, and it's otherwise too close to tell if one is within that margin. Signs are counted likewise. A percentage is null where the mean size is within the margin. Agreement between methods doesn't show that they're right.", "quantities": [{"quantity": "migration barrier in the easiest direction, in eV", "methods_and_checks": ["r²SCAN forms and saddles in the DFT code, from a learned potential's search, with the other methods as single points on those structures, scaled to their own lattices. They're at 0 K, with one defect in a small periodic cell. Each migration barrier counts from the lowest state in its own cell, so a boundary that binds the mover can have a higher one than the crystal and still carry more. A migration barrier leaves out the cost of forming the defect. Antisites weren't sought beside a guest, while one of the host's own defects stands for any small group that was found with that atom less or more. Too few measurements could be compared to pass or fail our migration barriers in conducting compounds. The mean error of r²SCAN was 1.56 eV for 3 loosely measured activation energies of guests in films of TiN (205% of their size, with all of ours too high). Such measurements disagree widely, and a film may have open gaps between its grains."], "members": [{"member": "Σ3 (112)[1-10] symmetric tilt boundary", "r²SCAN": 0.1, "PBEsol": 0.05, "RPBE": 0.07}, {"member": "Σ3 (111)[1-10] symmetric tilt boundary", "r²SCAN": 1.99, "PBEsol": 1.94, "RPBE": 1.75}, {"member": "Σ7 (321)[-111] symmetric tilt boundary", "r²SCAN": 0.55, "PBEsol": 0.57, "RPBE": 0.5}, {"member": "Σ5 (210)[001] symmetric tilt boundary", "r²SCAN": 0.5, "PBEsol": 0.48, "RPBE": 0.41}, {"member": "Σ9 (221)[1-10] symmetric tilt boundary", "note": "For the Ni interstitial, at the boundary: its route along [1-10] passes a form with an atom on another element's site, and such routes weren't sought systematically.", "r²SCAN": 1.64, "PBEsol": 1.58, "RPBE": 1.47}, {"member": "Σ5 (310)[001] symmetric tilt boundary", "r²SCAN": 1.31, "PBEsol": 1.16, "RPBE": 1.2}], "agreement": {"margin": 0.05, "all methods": {"on_each_member's_sign": {"agree": 5, "disagree": 0, "too_close_to_tell": 1}, "on_each_pair's_order": {"agree": 14, "disagree": 0, "too_close_to_tell": 1}}, "PBEsol against r²SCAN": {"on_each_member's_sign": {"agree": 5, "disagree": 0, "too_close_to_tell": 1}, "on_each_pair's_order": {"agree": 14, "disagree": 0, "too_close_to_tell": 1}, "mean_difference": -0.0517, "mean_absolute_difference_as_percent_of_the_mean_size": 5.7, "mean_absolute_difference_in_changes_between_members_as_percent_of_their_mean_size": 7.1}, "RPBE against r²SCAN": {"on_each_member's_sign": {"agree": 6, "disagree": 0}, "on_each_pair's_order": {"agree": 14, "disagree": 0, "too_close_to_tell": 1}, "mean_difference": -0.115, "mean_absolute_difference_as_percent_of_the_mean_size": 11.3, "mean_absolute_difference_in_changes_between_members_as_percent_of_their_mean_size": 10.5}}}, {"quantity": "segregation energy of the lowest state, in eV (negative where it's bound)", "methods_and_checks": ["r²SCAN forms and saddles in the DFT code, from a learned potential's search, with the other methods as single points on those structures, scaled to their own lattices. They're at 0 K, with one defect in a small periodic cell. Each migration barrier counts from the lowest state in its own cell, so a boundary that binds the mover can have a higher one than the crystal and still carry more. A migration barrier leaves out the cost of forming the defect. Antisites weren't sought beside a guest, while one of the host's own defects stands for any small group that was found with that atom less or more. Too few measurements could be compared to pass or fail our migration barriers in conducting compounds. The mean error of r²SCAN was 1.56 eV for 3 loosely measured activation energies of guests in films of TiN (205% of their size, with all of ours too high). Such measurements disagree widely, and a film may have open gaps between its grains."], "members": [{"member": "Σ3 (112)[1-10] symmetric tilt boundary", "r²SCAN": -1.19, "PBEsol": -1.17, "RPBE": -1.06}, {"member": "Σ3 (111)[1-10] symmetric tilt boundary", "r²SCAN": -3.67, "PBEsol": -3.53, "RPBE": -3.3}, {"member": "Σ7 (321)[-111] symmetric tilt boundary", "r²SCAN": -3.33, "PBEsol": -3.21, "RPBE": -2.96}, {"member": "Σ5 (210)[001] symmetric tilt boundary", "r²SCAN": -3.01, "PBEsol": -2.9, "RPBE": -2.74}, {"member": "Σ9 (221)[1-10] symmetric tilt boundary", "note": "For the Ni interstitial, at the boundary: its route along [1-10] passes a form with an atom on another element's site, and such routes weren't sought systematically.", "r²SCAN": -4.02, "PBEsol": -3.89, "RPBE": -3.63}, {"member": "Σ5 (310)[001] symmetric tilt boundary", "r²SCAN": -3.7, "PBEsol": -3.55, "RPBE": -3.33}], "agreement": {"margin": 0.05, "all methods": {"on_each_member's_sign": {"agree": 6, "disagree": 0}, "on_each_pair's_order": {"agree": 14, "disagree": 0, "too_close_to_tell": 1}}, "PBEsol against r²SCAN": {"on_each_member's_sign": {"agree": 6, "disagree": 0}, "on_each_pair's_order": {"agree": 14, "disagree": 0, "too_close_to_tell": 1}, "mean_difference": 0.112, "mean_absolute_difference_as_percent_of_the_mean_size": 3.5, "mean_absolute_difference_in_changes_between_members_as_percent_of_their_mean_size": 4.5}, "RPBE against r²SCAN": {"on_each_member's_sign": {"agree": 6, "disagree": 0}, "on_each_pair's_order": {"agree": 14, "disagree": 0, "too_close_to_tell": 1}, "mean_difference": 0.317, "mean_absolute_difference_as_percent_of_the_mean_size": 10.0, "mean_absolute_difference_in_changes_between_members_as_percent_of_their_mean_size": 9.7}}}, {"quantity": "migration barrier in the easiest direction less the perfect crystal's, in eV", "methods_and_checks": ["r²SCAN forms and saddles in the DFT code, from a learned potential's search, with the other methods as single points on those structures, scaled to their own lattices. They're at 0 K, with one defect in a small periodic cell. Each migration barrier counts from the lowest state in its own cell, so a boundary that binds the mover can have a higher one than the crystal and still carry more. A migration barrier leaves out the cost of forming the defect. Antisites weren't sought beside a guest, while one of the host's own defects stands for any small group that was found with that atom less or more. Too few measurements could be compared to pass or fail our migration barriers in conducting compounds. The mean error of r²SCAN was 1.56 eV for 3 loosely measured activation energies of guests in films of TiN (205% of their size, with all of ours too high). Such measurements disagree widely, and a film may have open gaps between its grains."], "members": [{"member": "Σ3 (112)[1-10] symmetric tilt boundary", "r²SCAN": -0.12, "PBEsol": -0.15, "RPBE": -0.11}, {"member": "Σ3 (111)[1-10] symmetric tilt boundary", "r²SCAN": 1.77, "PBEsol": 1.74, "RPBE": 1.57}, {"member": "Σ7 (321)[-111] symmetric tilt boundary", "r²SCAN": 0.33, "PBEsol": 0.37, "RPBE": 0.32}, {"member": "Σ5 (210)[001] symmetric tilt boundary", "r²SCAN": 0.28, "PBEsol": 0.28, "RPBE": 0.23}, {"member": "Σ9 (221)[1-10] symmetric tilt boundary", "note": "For the Ni interstitial, at the boundary: its route along [1-10] passes a form with an atom on another element's site, and such routes weren't sought systematically.", "r²SCAN": 1.41, "PBEsol": 1.39, "RPBE": 1.29}, {"member": "Σ5 (310)[001] symmetric tilt boundary", "r²SCAN": 1.09, "PBEsol": 0.97, "RPBE": 1.02}], "agreement": {"margin": 0.05, "all methods": {"on_each_member's_sign": {"agree": 6, "disagree": 0}, "on_each_pair's_order": {"agree": 14, "disagree": 0, "too_close_to_tell": 1}}, "PBEsol against r²SCAN": {"on_each_member's_sign": {"agree": 6, "disagree": 0}, "on_each_pair's_order": {"agree": 14, "disagree": 0, "too_close_to_tell": 1}, "mean_difference": -0.0267, "mean_absolute_difference_as_percent_of_the_mean_size": 4.8, "mean_absolute_difference_in_changes_between_members_as_percent_of_their_mean_size": 6.6}, "RPBE against r²SCAN": {"on_each_member's_sign": {"agree": 6, "disagree": 0}, "on_each_pair's_order": {"agree": 14, "disagree": 0, "too_close_to_tell": 1}, "mean_difference": -0.0733, "mean_absolute_difference_as_percent_of_the_mean_size": 9.2, "mean_absolute_difference_in_changes_between_members_as_percent_of_their_mean_size": 10.3}}}, {"quantity": "activation energy of that mover's dilute flux in the easiest direction less the perfect crystal's, in eV (with the segregation energy counted)", "methods_and_checks": ["r²SCAN forms and saddles in the DFT code, from a learned potential's search, with the other methods as single points on those structures, scaled to their own lattices. They're at 0 K, with one defect in a small periodic cell. Each migration barrier counts from the lowest state in its own cell, so a boundary that binds the mover can have a higher one than the crystal and still carry more. A migration barrier leaves out the cost of forming the defect. Antisites weren't sought beside a guest, while one of the host's own defects stands for any small group that was found with that atom less or more. Too few measurements could be compared to pass or fail our migration barriers in conducting compounds. The mean error of r²SCAN was 1.56 eV for 3 loosely measured activation energies of guests in films of TiN (205% of their size, with all of ours too high). Such measurements disagree widely, and a film may have open gaps between its grains."], "members": [{"member": "Σ3 (112)[1-10] symmetric tilt boundary", "r²SCAN": -1.32, "PBEsol": -1.32, "RPBE": -1.17}, {"member": "Σ3 (111)[1-10] symmetric tilt boundary", "r²SCAN": -1.9, "PBEsol": -1.79, "RPBE": -1.73}, {"member": "Σ7 (321)[-111] symmetric tilt boundary", "r²SCAN": -3.0, "PBEsol": -2.84, "RPBE": -2.64}, {"member": "Σ5 (210)[001] symmetric tilt boundary", "r²SCAN": -2.74, "PBEsol": -2.62, "RPBE": -2.51}, {"member": "Σ9 (221)[1-10] symmetric tilt boundary", "note": "For the Ni interstitial, at the boundary: its route along [1-10] passes a form with an atom on another element's site, and such routes weren't sought systematically.", "r²SCAN": -2.61, "PBEsol": -2.5, "RPBE": -2.34}, {"member": "Σ5 (310)[001] symmetric tilt boundary", "r²SCAN": -2.61, "PBEsol": -2.59, "RPBE": -2.3}], "agreement": {"margin": 0.05, "all methods": {"on_each_member's_sign": {"agree": 6, "disagree": 0}, "on_each_pair's_order": {"agree": 13, "disagree": 0, "too_close_to_tell": 2}}, "PBEsol against r²SCAN": {"on_each_member's_sign": {"agree": 6, "disagree": 0}, "on_each_pair's_order": {"agree": 13, "disagree": 0, "too_close_to_tell": 2}, "mean_difference": 0.0867, "mean_absolute_difference_as_percent_of_the_mean_size": 3.7, "mean_absolute_difference_in_changes_between_members_as_percent_of_their_mean_size": 10.1}, "RPBE against r²SCAN": {"on_each_member's_sign": {"agree": 6, "disagree": 0}, "on_each_pair's_order": {"agree": 14, "disagree": 0, "too_close_to_tell": 1}, "mean_difference": 0.248, "mean_absolute_difference_as_percent_of_the_mean_size": 10.5, "mean_absolute_difference_in_changes_between_members_as_percent_of_their_mean_size": 13.8}}}]}